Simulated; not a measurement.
{"material": "P6₃/mmc WS₂(0001) on R-3m RbLaS₂(0001)", "family": "junctions of semiconductors and insulators", "design": {"substrate": "RbLaS2", "film": "WS2", "fit": 1}, "method": "One abrupt interface between two stoichiometric slabs in vacuum, at 0 K, with the film strained to the substrate. Indices are on the axes of each space group's standard setting. Each crystal was relaxed beforehand in r²SCAN+rVV10 in VASP. The learned potential PET-MAD ranked its faces and endings, and with D3 chose the arrangement, and but for magnetic metals and some other magnets set the film's thinning and inner displacements and each slab's far face, which DFT holds as they are. r²SCAN+rVV10 in our DFT code (PAW, 480 eV, dipole correction) relaxed up to 6 Å on each side of the interface, and the same atoms of each slab alone, for up to three pairs of endings. The values are those of the pair with the highest work of separation less the cost of its two cuts, which is the potential's less what the bare slabs gain in DFT. Band edges are those of the unstrained bulk crystals in HSE06, plus any spin–orbit shift from r²SCAN in VASP, lined up by the atoms' potentials in each slab's middle, and followed to the interface along any field there.", "check_against_measurements": {"summary": "The valence offsets were compared with published measurements on 103 pairs, whatever face was measured, and the conduction offsets on 40, many of them derived from measured gaps. They were 0.91 and 0.93 eV off (root mean square). Half of the valence offsets were within 0.38 eV, but 19 missed by over 1 eV, and the worst by 3.9 eV. Sorted afterwards, those with a face that is said to be made neutral by a partly filled plane, or with a warning of a field, did no better than predicting no change, and those with a gap of over 6 eV were about 1.2 eV off. The work and the dipole are unchecked. About a fifth of the library was added after this comparison: most of its magnets, ordered alloys and semimetals, every crystal of over 24 atoms, and those with Pr, Nd or a noble gas.", "properties": {"valence offset": {"bar": "missed, with a mean error in a change of 0.92 eV, against a bar of 0.35 and 1.76 for predicting no change", "least_change_taken_as_resolved": "0.95 eV"}, "conduction offset": {"bar": "missed, with a mean error in a change of 0.70 eV, against a bar of 0.35 and 1.42 for predicting no change", "least_change_taken_as_resolved": "0.95 eV"}}}, "known_limit": "Our DFT code often warns that a k-mesh, which is shifted off Γ, lacks the crystal's symmetry. For 107 bulk crystals with that warning, the HSE06 gaps were within 0.1 eV of VASP's. Its effect on the slabs is untested.", "warnings": ["Nothing tests how far the two crystals would react in time, or whether this interface could be grown. Other faces, endings or oxygen contents can give very different values."], "caution": "Some of these results are doubtful; see the notes after them.", "substrate": {"formula": "RbLaS2", "space_group": "R-3m", "lattice_lengths_A": [4.295, 4.295, 22.82], "face": "(0001)", "cells_in_the_ending": 2, "outer_planes_before_relaxing": "Rb, S₂ at 2.3 Å", "on_the_relaxed_bare_face": "each element's outermost atom lies at a depth of 0.0 Å for Rb, 1.9 Å for S and 3.4 Å for La", "hse06_gap_eV": 3.43, "r2scan_rvv10_gap_without_spin_orbit_coupling_eV": 2.92, "spin_orbit_coupling_included": true, "bare_ionisation_energy_eV": 2.78, "bare_electron_affinity_eV": -0.64}, "film": {"formula": "WS2", "space_group": "P6_3/mmc", "lattice_lengths_A": [3.167, 3.167, 12.419], "face": "(0001)", "cells_in_the_ending": 1, "outer_planes_before_relaxing": "S, W at 1.6 Å", "on_the_relaxed_bare_face": "each element's outermost atom lies at a depth of 0.0 Å for S and 1.5 Å for W", "note": "The lattice lengths are the unstrained crystal's, and the bare levels the strained film's.", "hse06_gap_eV": 1.5, "r2scan_rvv10_gap_without_spin_orbit_coupling_eV": 1.11, "spin_orbit_coupling_included": true, "bare_ionisation_energy_eV": 5.59, "bare_electron_affinity_eV": 4.08}, "fit": "7 cells of WS₂(0001) on 4 of RbLaS₂(0001), with [41-50] along [1-210], in 63.9 Å² and 132 atoms; the film is strained by +2.5% and +2.5% in the plane and −0.7% along its normal", "values": {"valence_offset_eV": -0.76, "conduction_offset_eV": -2.69, "work_of_separation_J_per_m2": 0.23, "shortest_distance_across_A": 3.34, "interface_dipole_eV": 2.04, "alignment": "staggered (type II), with the lower conduction edge in WS₂ and the higher valence edge in RbLaS₂"}, "standard_errors": {}, "definitions": {"valence_offset_eV": "The film's valence edge less the substrate's.", "conduction_offset_eV": "The film's conduction edge less the substrate's.", "work_of_separation_J_per_m2": "The energy to part the interface into two relaxed slabs, with the film still strained.", "shortest_distance_across_A": "The shortest distance between an atom of the substrate and one of the film.", "interface_dipole_eV": "How far joining raises the film's levels against the substrate's, from where a common vacuum level puts them."}, "search": ["the learned potential PET-MAD, with D3's dispersion, relaxed 32 placings, and has a work of separation of 0.52 J/m² for this one", "RbLaS₂(0001) is made neutral by a partly filled outer plane, and ends, before relaxing and in 2 cells of its face, in Rb, S₂ at 2.3 Å", "WS₂ ends, before relaxing and in one cell of its face, in S, W at 1.6 Å"], "other_endings": [], "bonding": "shortest distance across 3.34 Å (S–Rb, the film's atom first); contacts within 1.17 times their covalent radii and 0.7 Å of both atoms' shortest: S–Rb 9.4 per nm² at 3.34–3.78 Å", "structure": {"cell_A": [[-8.591, 0.0, 0.0], [4.295, -7.44, 0.0], [0.0, 0.0, 60.48]], "symbols": "Rb S S La La S S Rb Rb S S La La S S Rb Rb S S La La S S Rb Rb S S La La S S Rb Rb S S La La S S Rb Rb S S La La S S Rb S W S S W S S W S S W S S W S S W S S W S S W S S W S S W S S W S S W S S W S S W S S W S S W S S W S S W S S W S S W S S W S S W S S W S S W S S W S S W S S W S S W S", "substrate_atoms": 48, "positions_from_the_learned_potential_A": [[-2.18, -3.74, 6.95], [-4.28, -4.95, 8.96], [-0.04, -4.98, 8.9], [0.01, -2.47, 10.41], [-2.17, -6.21, 10.49], [-2.13, -3.7, 11.98], [2.12, -3.73, 11.98], [-0.0, -4.96, 14.22], [-4.3, -4.96, 14.22], [-2.15, -6.2, 16.49], [-0.0, -2.48, 16.49], [-6.44, -3.72, 18.02], [-2.15, -3.72, 18.02], [-2.15, -1.24, 19.55], [-4.3, -4.96, 19.55], [-0.0, -2.48, 21.82], [-2.15, -6.2, 21.82], [-2.18, -3.73, 23.99], [-4.27, -7.42, 24.0], [-4.32, -4.97, 25.64], [0.01, -4.95, 25.51], [-0.0, -2.48, 26.95], [-4.25, -2.46, 27.06], [-1.97, -3.65, 29.13], [-4.33, -0.02, 6.95], [-6.42, -1.23, 8.96], [-2.19, -1.26, 8.9], [2.16, -6.19, 10.41], [-4.32, -2.49, 10.49], [0.02, -7.42, 11.98], [-0.03, -0.01, 11.98], [-2.15, -1.24, 14.22], [-6.44, -1.24, 14.22], [-4.3, -2.48, 16.49], [2.15, -6.2, 16.49], [-8.59, -0.0, 18.02], [-4.3, -0.0, 18.02], [0.0, -4.96, 19.55], [-6.44, -1.24, 19.55], [2.15, -6.2, 21.82], [-4.3, -2.48, 21.82], [-4.31, -0.01, 23.97], [-6.41, -3.7, 24.0], [-6.45, -1.24, 25.61], [-2.13, -1.23, 25.51], [2.1, -6.23, 26.99], [-2.12, -6.17, 27.05], [-0.05, -7.43, 29.13], [-4.66, -4.57, 53.53], [2.09, -4.22, 51.99], [-4.66, -4.57, 50.45], [2.1, -4.22, 47.39], [-4.65, -4.58, 45.85], [2.1, -4.22, 44.31], [-4.65, -4.58, 41.22], [2.1, -4.22, 39.68], [-4.65, -4.58, 38.14], [2.09, -4.21, 35.09], [-4.67, -4.58, 33.55], [2.09, -4.22, 32.01], [-1.59, -3.51, 53.53], [-3.43, -3.16, 51.99], [-1.59, -3.51, 50.45], [-3.42, -3.16, 47.39], [-1.58, -3.51, 45.85], [-3.42, -3.16, 44.31], [-1.58, -3.51, 41.22], [-3.42, -3.16, 39.68], [-1.58, -3.51, 38.14], [-3.44, -3.15, 35.08], [-1.59, -3.5, 33.54], [-3.45, -3.14, 32.03], [-4.04, -1.39, 53.53], [-5.88, -1.03, 51.99], [-4.04, -1.39, 50.45], [-5.88, -1.04, 47.39], [-4.04, -1.39, 45.85], [-5.88, -1.03, 44.31], [-4.04, -1.39, 41.22], [-5.88, -1.03, 39.68], [-4.04, -1.39, 38.14], [-5.89, -1.03, 35.09], [-4.05, -1.38, 33.55], [-5.9, -1.03, 32.01], [-7.11, -2.45, 53.53], [-0.36, -2.1, 51.99], [-7.11, -2.45, 50.45], [-0.35, -2.1, 47.39], [-7.1, -2.45, 45.85], [-0.35, -2.1, 44.31], [-7.11, -2.45, 41.22], [-0.36, -2.09, 39.68], [-7.11, -2.45, 38.14], [-0.37, -2.09, 35.09], [-7.12, -2.45, 33.55], [-0.36, -2.09, 32.0], [-0.97, -0.32, 53.53], [1.48, -7.41, 51.99], [-0.98, -0.32, 50.45], [1.49, -7.41, 47.39], [-0.97, -0.33, 45.85], [1.49, -7.41, 44.31], [-0.97, -0.32, 41.22], [1.48, -7.41, 39.68], [-0.97, -0.32, 38.14], [1.48, -7.4, 35.09], [-0.97, -0.32, 33.55], [1.49, -7.4, 32.03], [0.87, -5.64, 53.53], [-0.97, -5.28, 51.99], [0.87, -5.64, 50.45], [-0.97, -5.29, 47.39], [0.87, -5.64, 45.85], [-0.97, -5.29, 44.31], [0.87, -5.64, 41.22], [-0.97, -5.28, 39.68], [0.87, -5.64, 38.14], [-0.98, -5.27, 35.08], [0.87, -5.63, 33.55], [-0.98, -5.29, 32.01], [-2.2, -6.7, 53.53], [-4.04, -6.35, 51.99], [-2.2, -6.7, 50.45], [-4.03, -6.35, 47.39], [-2.2, -6.7, 45.85], [-4.04, -6.35, 44.31], [-2.2, -6.7, 41.22], [-4.04, -6.35, 39.68], [-2.2, -6.7, 38.14], [-4.04, -6.34, 35.09], [-2.21, -6.7, 33.55], [-4.05, -6.34, 32.0]], "relaxed_positions_A": [[-2.18, -3.74, 6.95], [-4.28, -4.95, 8.96], [-0.04, -4.98, 8.9], [0.01, -2.47, 10.41], [-2.17, -6.21, 10.49], [-2.13, -3.7, 11.98], [2.12, -3.73, 11.98], [0.0, -4.96, 14.22], [-4.3, -4.96, 14.22], [-2.15, -6.2, 16.49], [0.0, -2.48, 16.49], [-6.44, -3.72, 18.02], [-2.15, -3.72, 18.02], [-2.15, -1.24, 19.55], [-4.3, -4.96, 19.55], [0.0, -2.48, 21.82], [-2.15, -6.2, 21.82], [-2.18, -3.73, 24.05], [-4.27, -7.42, 24.07], [-4.32, -4.97, 25.66], [0.02, -4.95, 25.54], [-0.01, -2.49, 27.03], [-4.25, -2.46, 27.13], [-2.02, -3.68, 29.1], [-4.33, -0.02, 6.95], [-6.42, -1.23, 8.96], [-2.19, -1.26, 8.9], [2.16, -6.19, 10.41], [-4.32, -2.49, 10.49], [0.02, -7.42, 11.98], [-0.03, -0.01, 11.98], [-2.15, -1.24, 14.22], [-6.44, -1.24, 14.22], [-4.3, -2.48, 16.49], [2.15, -6.2, 16.49], [-8.59, 0.0, 18.02], [-4.3, 0.0, 18.02], [0.0, -4.96, 19.55], [-6.44, -1.24, 19.55], [2.15, -6.2, 21.82], [-4.3, -2.48, 21.82], [-4.31, -0.01, 24.04], [-6.41, -3.7, 24.07], [-6.45, -1.25, 25.64], [-2.13, -1.23, 25.55], [2.1, -6.22, 27.06], [-2.11, -6.17, 27.11], [-0.03, -7.43, 29.1], [-4.67, -4.57, 53.63], [2.08, -4.22, 52.09], [-4.67, -4.57, 50.55], [2.09, -4.22, 47.49], [-4.66, -4.57, 45.95], [2.09, -4.22, 44.41], [-4.66, -4.57, 41.33], [2.09, -4.21, 39.78], [-4.66, -4.57, 38.24], [2.08, -4.22, 35.13], [-4.67, -4.58, 33.6], [2.09, -4.22, 32.05], [-1.6, -3.51, 53.63], [-3.44, -3.15, 52.09], [-1.6, -3.51, 50.55], [-3.43, -3.16, 47.49], [-1.59, -3.51, 45.95], [-3.43, -3.16, 44.41], [-1.59, -3.51, 41.33], [-3.43, -3.15, 39.78], [-1.59, -3.51, 38.24], [-3.44, -3.16, 35.13], [-1.6, -3.51, 33.59], [-3.45, -3.15, 32.07], [-4.05, -1.38, 53.63], [-5.89, -1.03, 52.09], [-4.05, -1.38, 50.55], [-5.89, -1.03, 47.49], [-4.05, -1.38, 45.95], [-5.89, -1.03, 44.41], [-4.05, -1.38, 41.33], [-5.89, -1.03, 39.78], [-4.05, -1.38, 38.24], [-5.9, -1.03, 35.13], [-4.05, -1.38, 33.6], [-5.9, -1.03, 32.07], [-7.12, -2.44, 53.63], [-0.37, -2.09, 52.09], [-7.12, -2.44, 50.55], [-0.36, -2.09, 47.49], [-7.11, -2.45, 45.95], [-0.36, -2.09, 44.41], [-7.12, -2.44, 41.33], [-0.37, -2.09, 39.78], [-7.12, -2.44, 38.24], [-0.37, -2.1, 35.13], [-7.12, -2.46, 33.59], [-0.37, -2.09, 32.06], [-0.98, -0.32, 53.63], [1.47, -7.4, 52.09], [-0.99, -0.32, 50.55], [1.48, -7.41, 47.49], [-0.98, -0.32, 45.95], [1.48, -7.41, 44.41], [-0.98, -0.32, 41.33], [1.47, -7.4, 39.78], [-0.98, -0.32, 38.24], [1.48, -7.41, 35.13], [-0.97, -0.32, 33.6], [1.48, -7.41, 32.08], [0.86, -5.63, 53.63], [-0.98, -5.28, 52.09], [0.86, -5.63, 50.55], [-0.98, -5.28, 47.49], [0.86, -5.63, 45.95], [-0.98, -5.28, 44.41], [0.86, -5.63, 41.33], [-0.98, -5.28, 39.78], [0.86, -5.63, 38.24], [-0.98, -5.28, 35.13], [0.86, -5.63, 33.6], [-0.98, -5.29, 32.06], [-2.21, -6.69, 53.63], [-4.05, -6.34, 52.09], [-2.21, -6.69, 50.55], [-4.04, -6.34, 47.49], [-2.21, -6.7, 45.95], [-4.05, -6.34, 44.41], [-2.21, -6.7, 41.33], [-4.05, -6.34, 39.78], [-2.21, -6.7, 38.24], [-4.05, -6.35, 35.13], [-2.22, -6.7, 33.6], [-4.05, -6.35, 32.06]], "largest_force_eV_per_A": 0.024}, "notes_on_the_results": {"warnings": ["RbLaS₂'s bare levels, and so the dipole, are those of its partly filled plane, and may be far from a real surface's. So may the line-up, where the crystals hardly bond.", "The joined cell has next to no gap in r²SCAN, so the offsets depend on how the states there are filled."]}, "run_times": ["structure search with the learned potential PET-MAD and D3 (132 atoms): 150 s on 16 vCPUs (AMD EPYC).", "r²SCAN+rVV10 potentials and edges of a bulk crystal in our DFT code, 2 runs (4 to 6 atoms): 6 to 7 s each on 16 vCPUs (AMD EPYC).", "HSE06 band edges of a bulk crystal in our DFT code, 2 runs (4 to 6 atoms): 10 to 11 s each on 16 vCPUs (AMD EPYC).", "r²SCAN+rVV10 relaxation of a slab in our DFT code, 3 runs (48 to 132 atoms): 33 to 375 s each on 16 vCPUs (AMD EPYC).", "r²SCAN+rVV10 single point of a slab in our DFT code, 3 runs (48 to 132 atoms): 52 to 357 s each on 16 vCPUs (AMD EPYC, Intel Xeon)."]}